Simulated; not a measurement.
{"material": "P3₁21 Te(10-10) on R-3m RbLuSe₂(10-14)", "family": "junctions of semiconductors and insulators", "design": {"substrate": "RbLuSe2", "film": "Te", "fit": 1}, "method": "One abrupt interface between two stoichiometric slabs in vacuum, at 0 K, with the film strained to the substrate. Indices are on the axes of each space group's standard setting. Each crystal was relaxed beforehand in r²SCAN+rVV10 in VASP. The learned potential PET-MAD ranked its faces and endings, and with D3 chose the arrangement, and but for magnetic metals and some other magnets set the film's thinning and inner displacements and each slab's far face, which DFT holds as they are. r²SCAN+rVV10 in our DFT code (PAW, 480 eV, dipole correction) relaxed up to 6 Å on each side of the interface, and the same atoms of each slab alone, for up to three pairs of endings. The values are those of the pair with the highest work of separation less the cost of its two cuts, which is the potential's less what the bare slabs gain in DFT. Band edges are those of the unstrained bulk crystals in HSE06, plus any spin–orbit shift from r²SCAN in VASP, lined up by the atoms' potentials in each slab's middle, and followed to the interface along any field there.", "check_against_measurements": {"summary": "The valence offsets were compared with published measurements on 103 pairs, whatever face was measured, and the conduction offsets on 40, many of them derived from measured gaps. They were 0.91 and 0.93 eV off (root mean square). Half of the valence offsets were within 0.38 eV, but 19 missed by over 1 eV, and the worst by 3.9 eV. Sorted afterwards, those with a face that is said to be made neutral by a partly filled plane, or with a warning of a field, did no better than predicting no change, and those with a gap of over 6 eV were about 1.2 eV off. The work and the dipole are unchecked. About a fifth of the library was added after this comparison: most of its magnets, ordered alloys and semimetals, every crystal of over 24 atoms, and those with Pr, Nd or a noble gas.", "properties": {"valence offset": {"bar": "missed, with a mean error in a change of 0.92 eV, against a bar of 0.35 and 1.76 for predicting no change", "least_change_taken_as_resolved": "0.95 eV"}, "conduction offset": {"bar": "missed, with a mean error in a change of 0.70 eV, against a bar of 0.35 and 1.42 for predicting no change", "least_change_taken_as_resolved": "0.95 eV"}}}, "known_limit": "Where our DFT code holds a lanthanide's 4f shell in the core, it uses pslibrary's PAW files with an added f projector. That projector was set by agreement with VASP, so a repeat in VASP isn't wholly independent.", "warnings": ["The 4f electrons of Lu are held in the core, as for a trivalent atom, by pslibrary's PAW files with an added f projector that was set by agreement with VASP.", "Nothing tests how far the two crystals would react in time, or whether this interface could be grown. Other faces, endings or oxygen contents can give very different values."], "substrate": {"formula": "RbLuSe2", "space_group": "R-3m", "lattice_lengths_A": [4.111, 4.111, 23.668], "face": "(10-14)", "cells_in_the_ending": 1, "outer_planes_before_relaxing": "RbLuSe, Se at 0.5 Å", "on_the_relaxed_bare_face": "each element's outermost atom lies at a depth of 0.0 Å for Rb, 0.0 Å for Se and 0.6 Å for Lu", "hse06_gap_eV": 2.65, "r2scan_rvv10_gap_without_spin_orbit_coupling_eV": 2.34, "spin_orbit_coupling_included": true, "bare_ionisation_energy_eV": 4.75, "bare_electron_affinity_eV": 2.1}, "film": {"formula": "Te", "space_group": "P3_121", "lattice_lengths_A": [4.467, 4.467, 5.95], "face": "(10-10)", "cells_in_the_ending": 1, "outer_planes_before_relaxing": "Te, Te at 1.0 Å, Te at 2.1 Å", "note": "The lattice lengths are the unstrained crystal's, and the bare levels the strained film's.", "hse06_gap_eV": 0.41, "r2scan_rvv10_gap_without_spin_orbit_coupling_eV": 0.34, "spin_orbit_coupling_included": true, "bare_ionisation_energy_eV": 4.76, "bare_electron_affinity_eV": 4.34}, "fit": "4 cells of Te(10-10) on 3 of RbLuSe₂(10-14), with [1-210] along [20-2-1], in 113.6 Å² and 144 atoms; the film is strained by +3.6% and +3.1% in the plane and −3.9% along its normal", "values": {"valence_offset_eV": 0.56, "conduction_offset_eV": -1.68, "work_of_separation_J_per_m2": 0.35, "shortest_distance_across_A": 2.95, "interface_dipole_eV": 0.57, "alignment": "straddling (type I), with the lower conduction edge in Te and the higher valence edge in Te"}, "standard_errors": {}, "definitions": {"valence_offset_eV": "The film's valence edge less the substrate's.", "conduction_offset_eV": "The film's conduction edge less the substrate's.", "work_of_separation_J_per_m2": "The energy to part the interface into two relaxed slabs, with the film still strained.", "shortest_distance_across_A": "The shortest distance between an atom of the substrate and one of the film.", "interface_dipole_eV": "How far joining raises the film's levels against the substrate's, from where a common vacuum level puts them."}, "search": ["the learned potential PET-MAD, with D3's dispersion, relaxed 32 placings, and has a work of separation of 0.42 J/m² for this one", "RbLuSe₂ ends, before relaxing and in one cell of its face, in RbLuSe, Se at 0.5 Å", "Te ends, before relaxing and in one cell of its face, in Te, Te at 1.0 Å, Te at 2.1 Å", "Te is chiral, and the search may have laid it in either hand"], "other_endings": [], "bonding": "shortest distance across 2.95 Å (Te–Se, the film's atom first); contacts within 1.17 times their covalent radii and 0.7 Å of both atoms' shortest: Te–Se 0.9 per nm² at 2.95 Å, Te–Lu 2.6 per nm² at 3.17–3.47 Å, Te–Rb 3.5 per nm² at 3.48–4.04 Å", "structure": {"cell_A": [[0.0, 9.207, 0.0], [-12.333, 0.0, 0.0], [0.0, 0.0, 53.76]], "symbols": "Se Rb Lu Se Se Rb Lu Se Se Rb Lu Se Se Rb Lu Se Se Rb Lu Se Se Rb Lu Se Se Rb Lu Se Se Rb Lu Se Se Rb Lu Se Se Rb Lu Se Se Rb Lu Se Se Rb Lu Se Se Rb Lu Se Se Rb Lu Se Se Rb Lu Se Se Rb Lu Se Se Rb Lu Se Se Rb Lu Se Te Te Te Te Te Te Te Te Te Te Te Te Te Te Te Te Te Te Te Te Te Te Te Te Te Te Te Te Te Te Te Te Te Te Te Te Te Te Te Te Te Te Te Te Te Te Te Te Te Te Te Te Te Te Te Te Te Te Te Te Te Te Te Te Te Te Te Te Te Te Te Te", "substrate_atoms": 72, "positions_from_the_learned_potential_A": [[-4.11, 2.72, 7.33], [-6.16, 9.16, 7.32], [-6.17, 4.48, 7.85], [-4.11, 6.46, 7.81], [-6.17, 4.55, 10.55], [-4.11, 1.83, 10.6], [-4.11, 6.52, 10.63], [-6.17, 8.41, 10.85], [-4.11, 6.39, 13.48], [-6.17, 3.7, 13.71], [-6.17, 8.3, 13.71], [-4.11, 1.02, 13.94], [-6.17, 8.22, 16.53], [-4.11, 5.54, 16.76], [-4.11, 0.93, 16.76], [-6.17, 2.85, 16.99], [-4.11, 0.82, 19.6], [-6.13, 7.38, 19.84], [-6.16, 2.74, 19.84], [-4.11, 4.67, 19.94], [-6.17, 2.73, 22.64], [-8.27, 9.19, 22.96], [-8.19, 4.67, 22.7], [-6.13, 6.54, 23.03], [-12.33, 2.72, 7.33], [-2.05, 9.16, 7.32], [-2.06, 4.48, 7.85], [-12.33, 6.46, 7.81], [-2.05, 4.55, 10.55], [-12.33, 1.83, 10.6], [-0.0, 6.52, 10.63], [-2.06, 8.41, 10.85], [-0.0, 6.39, 13.48], [-2.06, 3.7, 13.71], [-2.06, 8.3, 13.71], [-0.0, 1.02, 13.94], [-2.06, 8.22, 16.53], [-0.0, 5.54, 16.76], [-0.0, 0.93, 16.76], [-2.06, 2.85, 16.99], [-12.32, 0.83, 19.59], [-2.04, 7.4, 19.74], [-2.06, 2.73, 19.84], [-12.33, 4.69, 19.95], [-2.04, 2.73, 22.63], [-4.15, 0.1, 23.36], [-4.12, 4.68, 22.73], [-2.11, 6.57, 22.82], [-8.22, 2.72, 7.33], [-10.27, 9.16, 7.32], [-10.28, 4.48, 7.85], [-8.22, 6.46, 7.81], [-10.28, 4.55, 10.55], [-8.22, 1.83, 10.6], [-8.22, 6.52, 10.63], [-10.28, 8.41, 10.85], [-8.22, 6.39, 13.48], [-10.28, 3.7, 13.71], [-10.28, 8.3, 13.71], [-8.22, 1.02, 13.94], [-10.28, 8.22, 16.53], [-8.22, 5.54, 16.76], [-8.22, 0.93, 16.76], [-10.28, 2.85, 16.99], [-8.22, 0.82, 19.58], [-10.3, 7.38, 19.91], [-10.27, 2.74, 19.85], [-8.22, 4.7, 19.94], [-10.27, 2.73, 22.64], [-12.26, 0.03, 23.2], [-0.01, 4.67, 22.7], [-10.3, 6.45, 23.17], [-5.36, 7.82, 46.44], [-3.3, 6.17, 45.58], [-1.27, 7.91, 44.52], [-5.43, 5.61, 42.74], [-3.4, 8.46, 41.78], [-1.34, 5.59, 40.79], [-5.44, 7.89, 39.05], [-3.4, 6.16, 38.06], [-1.34, 7.89, 37.07], [-5.44, 5.59, 35.34], [-3.4, 8.46, 34.34], [-1.34, 5.59, 33.35], [-5.44, 7.89, 31.62], [-3.4, 6.16, 30.63], [-1.39, 7.89, 29.68], [-5.64, 5.58, 27.32], [-3.53, 8.51, 26.91], [-1.16, 5.78, 25.59], [-11.52, 7.82, 46.44], [-9.47, 6.17, 45.58], [-7.44, 7.91, 44.52], [-11.6, 5.61, 42.74], [-9.57, 8.46, 41.78], [-7.5, 5.59, 40.79], [-11.61, 7.89, 39.05], [-9.57, 6.16, 38.06], [-7.5, 7.89, 37.07], [-11.61, 5.59, 35.34], [-9.57, 8.46, 34.34], [-7.5, 5.59, 33.35], [-11.61, 7.89, 31.62], [-9.57, 6.16, 30.63], [-7.53, 7.85, 29.65], [-11.75, 5.58, 27.86], [-9.73, 8.58, 26.86], [-7.99, 5.56, 25.7], [-5.36, 3.21, 46.44], [-3.3, 1.57, 45.58], [-1.27, 3.31, 44.52], [-5.43, 1.01, 42.74], [-3.4, 3.86, 41.78], [-1.34, 0.99, 40.79], [-5.44, 3.29, 39.05], [-3.4, 1.56, 38.06], [-1.34, 3.29, 37.07], [-5.44, 0.98, 35.34], [-3.4, 3.86, 34.34], [-1.34, 0.99, 33.35], [-5.44, 3.29, 31.62], [-3.4, 1.56, 30.63], [-1.39, 3.32, 29.67], [-5.5, 1.05, 28.02], [-3.56, 4.21, 26.0], [-1.51, 1.1, 26.21], [-11.52, 3.21, 46.44], [-9.47, 1.57, 45.58], [-7.44, 3.31, 44.52], [-11.6, 1.01, 42.74], [-9.57, 3.86, 41.78], [-7.5, 0.99, 40.79], [-11.61, 3.29, 39.05], [-9.57, 1.56, 38.06], [-7.5, 3.29, 37.07], [-11.61, 0.98, 35.34], [-9.57, 3.86, 34.34], [-7.5, 0.99, 33.35], [-11.61, 3.29, 31.62], [-9.57, 1.56, 30.63], [-7.52, 3.3, 29.65], [-11.71, 1.03, 28.06], [-9.84, 3.79, 26.88], [-7.63, 1.12, 26.17]], "relaxed_positions_A": [[-4.11, 2.72, 7.33], [-6.16, 9.16, 7.32], [-6.17, 4.48, 7.85], [-4.11, 6.46, 7.81], [-6.17, 4.55, 10.55], [-4.11, 1.83, 10.6], [-4.11, 6.52, 10.63], [-6.17, 8.41, 10.85], [-4.11, 6.39, 13.48], [-6.17, 3.7, 13.71], [-6.17, 8.3, 13.71], [-4.11, 1.02, 13.94], [-6.17, 8.22, 16.53], [-4.11, 5.54, 16.76], [-4.11, 0.93, 16.76], [-6.17, 2.85, 16.99], [-4.11, 0.84, 19.6], [-6.13, 7.39, 19.81], [-6.15, 2.73, 19.81], [-4.11, 4.66, 19.97], [-6.17, 2.72, 22.63], [-8.25, 9.17, 22.9], [-8.18, 4.63, 22.65], [-6.12, 6.5, 23.03], [-12.33, 2.72, 7.33], [-2.05, 9.16, 7.32], [-2.06, 4.48, 7.85], [-12.33, 6.46, 7.81], [-2.05, 4.55, 10.55], [-12.33, 1.83, 10.6], [-0.0, 6.52, 10.63], [-2.06, 8.41, 10.85], [0.0, 6.39, 13.48], [-2.06, 3.7, 13.71], [-2.06, 8.3, 13.71], [0.0, 1.02, 13.94], [-2.06, 8.22, 16.53], [0.0, 5.54, 16.76], [0.0, 0.93, 16.76], [-2.06, 2.85, 16.99], [-12.33, 0.84, 19.6], [-2.06, 7.4, 19.74], [-2.06, 2.73, 19.82], [-12.32, 4.67, 19.97], [-2.04, 2.73, 22.64], [-4.15, 0.1, 23.28], [-4.13, 4.63, 22.7], [-2.08, 6.54, 22.86], [-8.22, 2.72, 7.33], [-10.27, 9.16, 7.32], [-10.28, 4.48, 7.85], [-8.22, 6.46, 7.81], [-10.28, 4.55, 10.55], [-8.22, 1.83, 10.6], [-8.22, 6.52, 10.63], [-10.28, 8.41, 10.85], [-8.22, 6.39, 13.48], [-10.28, 3.7, 13.71], [-10.28, 8.3, 13.71], [-8.22, 1.02, 13.94], [-10.28, 8.22, 16.53], [-8.22, 5.54, 16.76], [-8.22, 0.93, 16.76], [-10.28, 2.85, 16.99], [-8.22, 0.84, 19.57], [-10.28, 7.38, 19.88], [-10.27, 2.73, 19.81], [-8.22, 4.68, 19.94], [-10.26, 2.72, 22.62], [-12.24, 0.03, 23.12], [0.02, 4.62, 22.68], [-10.27, 6.4, 23.21], [-5.38, 7.88, 46.43], [-3.32, 6.24, 45.57], [-1.3, 7.98, 44.5], [-5.45, 5.68, 42.73], [-3.43, 8.53, 41.77], [-1.36, 5.66, 40.77], [-5.47, 7.96, 39.04], [-3.43, 6.23, 38.05], [-1.36, 7.96, 37.06], [-5.47, 5.66, 35.32], [-3.43, 8.53, 34.33], [-1.36, 5.66, 33.34], [-5.47, 7.96, 31.6], [-3.43, 6.23, 30.61], [-1.41, 7.97, 29.66], [-5.63, 5.64, 27.35], [-3.54, 8.55, 26.89], [-1.31, 5.76, 25.6], [-11.55, 7.88, 46.43], [-9.49, 6.24, 45.57], [-7.46, 7.98, 44.5], [-11.62, 5.68, 42.73], [-9.59, 8.53, 41.77], [-7.53, 5.66, 40.77], [-11.64, 7.96, 39.04], [-9.59, 6.23, 38.05], [-7.53, 7.96, 37.06], [-11.64, 5.66, 35.32], [-9.59, 8.53, 34.33], [-7.53, 5.66, 33.34], [-11.64, 7.96, 31.6], [-9.59, 6.23, 30.61], [-7.55, 7.92, 29.63], [-11.79, 5.66, 27.86], [-9.72, 8.59, 26.86], [-7.96, 5.64, 25.65], [-5.38, 3.28, 46.43], [-3.32, 1.64, 45.57], [-1.3, 3.37, 44.5], [-5.45, 1.07, 42.73], [-3.43, 3.92, 41.77], [-1.36, 1.05, 40.77], [-5.47, 3.35, 39.04], [-3.43, 1.62, 38.05], [-1.36, 3.35, 37.06], [-5.47, 1.05, 35.32], [-3.43, 3.92, 34.33], [-1.36, 1.05, 33.34], [-5.47, 3.35, 31.6], [-3.43, 1.62, 30.61], [-1.39, 3.38, 29.64], [-5.53, 1.1, 27.97], [-3.6, 4.13, 26.1], [-1.5, 1.11, 26.15], [-11.55, 3.28, 46.43], [-9.49, 1.64, 45.57], [-7.46, 3.37, 44.5], [-11.62, 1.07, 42.73], [-9.59, 3.92, 41.77], [-7.53, 1.05, 40.77], [-11.64, 3.35, 39.04], [-9.59, 1.62, 38.05], [-7.53, 3.35, 37.06], [-11.64, 1.05, 35.32], [-9.59, 3.92, 34.33], [-7.53, 1.05, 33.34], [-11.64, 3.35, 31.6], [-9.59, 1.62, 30.61], [-7.56, 3.37, 29.62], [-11.71, 1.06, 28.03], [-9.83, 3.91, 26.91], [-7.66, 1.15, 26.12]], "largest_force_eV_per_A": 0.07}, "run_times": ["structure search with the learned potential PET-MAD and D3 (144 atoms): 146 s on 16 vCPUs (AMD EPYC).", "r²SCAN+rVV10 potentials and edges of a bulk crystal in our DFT code (4 atoms): 6 s on 16 vCPUs (AMD EPYC).", "HSE06 band edges of a bulk crystal in our DFT code (4 atoms): 39 s on 16 vCPUs (AMD EPYC).", "r²SCAN+rVV10 potentials and edges of a bulk crystal in our DFT code (3 atoms): 4 s on 16 vCPUs (AMD EPYC).", "HSE06 band edges of a bulk crystal in our DFT code (3 atoms): 7 s on 16 vCPUs (AMD EPYC).", "r²SCAN+rVV10 relaxation of a slab in our DFT code, 2 runs (72 to 144 atoms): 178 to 4,710 s each on 16 vCPUs (AMD EPYC, Intel Xeon).", "r²SCAN+rVV10 single point of a slab in our DFT code, 2 runs (72 to 144 atoms): 188 to 1,592 s each on 16 vCPUs (Intel Xeon).", "r²SCAN+rVV10 relaxation of a slab in our DFT code (72 atoms): 90 s on 16 vCPUs (Intel Xeon).", "r²SCAN+rVV10 single point of a slab in our DFT code (72 atoms): 71 s on 16 vCPUs (Intel Xeon)."]}